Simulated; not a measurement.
{"material": "P-6m2 WC(10-10) on R-3m CuCrO₂(1-102)", "family": "metals on semiconductors and insulators", "design": {"substrate": "CuCrO2", "film": "WC", "fit": 1}, "method": "One abrupt interface between two stoichiometric slabs in vacuum, at 0 K, with the film strained to the substrate. Indices are on the axes of each space group's standard setting. Each crystal was relaxed beforehand in r²SCAN+rVV10 in VASP. The learned potential PET-MAD ranked its faces and endings, and with D3 chose the arrangement, and but for magnetic metals and some other magnets set the film's thinning and inner displacements and each slab's far face, which DFT holds as they are. r²SCAN+rVV10 in our DFT code (PAW, 480 eV, dipole correction) relaxed up to 6 Å on each side of the interface, and the same atoms of each slab alone, for up to three pairs of endings. The values are those of the pair with the highest work of separation less the cost of its two cuts, which is the potential's less what the bare slabs gain in DFT. Band edges are those of the unstrained bulk crystals in HSE06, plus any spin–orbit shift from r²SCAN in VASP, lined up by the atoms' potentials in each slab's middle, and followed to the interface along any field there.", "check_against_measurements": {"summary": "The barriers were compared with published measurements on 249 pairs, whatever face was measured and with a pair's two barriers related by its measured gap, and were 0.45 eV off for electrons and 0.53 for holes (root mean square), with the largest misses on wide gaps. Their differences between two substrates under one metal beat predicting none, though for electrons only narrowly without the gaps of over 5 eV, but those between two metals on one substrate didn't: they were 0.44 eV off against 0.38, though 70% of those measured at 0.2 eV or more had the right sign. The works were compared with those of 62 pairs, mostly from liquid drops on ceramics or glass and then raised by 28% (the median by which the solid metals' calculated surface energies exceed their liquids' measured surface tensions), and were 0.76 J/m² too high on average, most of all on nitrides, SiC and diamond, and their differences were worse than predicting none (1.04 against 0.54 J/m²). The dipole is unchecked. Where two metals' barriers were calculated to differ by 0.65 eV or more, the measured difference was typically a third of that, so a ranking of metals is the calculation's, and may not hold in real contacts. The 25 electron barriers that were calculated at 0.6 eV or less, with 1.5 eV or more for holes, were 0.5 eV too low on average. About a fifth of the library was added after this comparison: most of its magnets, ordered alloys and semimetals, every crystal of over 24 atoms, and those with Pr, Nd or a noble gas. Eleven electron barriers with those metals, seven of them Cr's, were then 0.77 eV off, or 0.43 without Cr on BN, which was 2.2 eV too low. Three more were stopped unfinished.", "properties": {"electron barrier": {"bar": "missed, with an error in a change of substrate of 0.63 eV, against a bar of 0.40 and 1.31 for predicting no change", "least_change_taken_as_resolved": "0.65 eV"}, "hole barrier": {"bar": "missed, with an error in a change of substrate of 0.80 eV, against a bar of 0.40 and 1.71 for predicting no change", "least_change_taken_as_resolved": "0.8 eV"}}, "failed": {"a barrier's change between two metals on one substrate": "an error of 0.44 eV, against a bar of 0.40 and 0.38 for predicting no change", "work of separation": "an error in a change of 1.04 J/m², against a bar of 0.45 and 0.54 for predicting no change"}}, "known_limit": "Against measurements of liquid metals on crystals with a gap, this method's works of separation did worse than predicting no change. They are those of ideal, clean faces, and can be many times the measured ones, above all on diamond, SiC and nitrides.", "warnings": ["HSE06 can miss a magnet's gap by over 1 eV. It makes those of iron(III)'s and chromium(III)'s oxides too wide, and those of manganese(II)'s compounds too narrow.", "Nothing tests how far the two crystals would react in time, or whether this interface could be grown. Other faces, endings or oxygen contents can give very different values."], "caution": "Some of these results are doubtful; see the notes after them.", "substrate": {"formula": "CuCrO2", "space_group": "R-3m", "lattice_lengths_A": [2.933, 2.933, 17.195], "face": "(1-102)", "cells_in_the_ending": 1, "outer_planes_before_relaxing": "O, CuCr at 0.5 Å, O at 1.0 Å, O at 2.4 Å", "on_the_relaxed_bare_face": "each element's outermost atom lies at a depth of 0.0 Å for O, 0.5 Å for Cr and 0.5 Å for Cu", "space_group_note": "The group is that without the spins. The cell was relaxed in a magnetic order of lower symmetry.", "hse06_gap_eV": 3.26, "r2scan_rvv10_gap_without_spin_orbit_coupling_eV": 1.89, "spin_orbit_coupling_included": false, "bare_ionisation_energy_eV": 5.76, "bare_electron_affinity_eV": 2.5}, "film": {"formula": "WC", "space_group": "P-6m2", "lattice_lengths_A": [2.905, 2.905, 2.833], "face": "(10-10)", "cells_in_the_ending": 1, "outer_planes_before_relaxing": "C, W at 0.8 Å, C at 2.5 Å", "on_the_relaxed_bare_face": "each element's outermost atom lies at a depth of 0.0 Å for C and 0.6 Å for W", "note": "The lattice lengths are the unstrained crystal's, and the bare levels the strained film's.", "bare_work_function_eV": 5.3}, "fit": "2 cells of WC(10-10) on 1 of CuCrO₂(1-102), with [0001] along [11-20], in 17.7 Å² and 52 atoms; the film is strained by +4.8% and +2.6% in the plane and −2.2% along its normal", "values": {"electron_barrier_eV": 2.33, "hole_barrier_eV": 0.93, "work_of_separation_J_per_m2": 2.44, "shortest_distance_across_A": 2.06, "interface_dipole_eV": 0.48}, "standard_errors": {}, "definitions": {"electron_barrier_eV": "The substrate's conduction edge less the Fermi level.", "hole_barrier_eV": "The Fermi level less the substrate's valence edge.", "work_of_separation_J_per_m2": "The energy to part the interface into two relaxed slabs, with the film still strained.", "shortest_distance_across_A": "The shortest distance between an atom of the substrate and one of the film.", "interface_dipole_eV": "How far joining raises the film's levels against the substrate's, from where a common vacuum level puts them."}, "search": ["the learned potential PET-MAD, with D3's dispersion, relaxed 32 placings, and has a work of separation of 1.87 J/m² for this one", "CuCrO₂ ends, before relaxing and in one cell of its face, in O, CuCr at 0.5 Å, O at 1.0 Å, O at 2.4 Å", "WC ends, before relaxing and in one cell of its face, in C, W at 0.8 Å, C at 2.5 Å", "the potential has no spin, and was given Ga in place of Cr"], "other_endings": [], "bonding": "shortest distance across 2.06 Å (C–Cr, the film's atom first); contacts within 1.17 times their covalent radii and 0.7 Å of both atoms' shortest: C–Cr 5.6 per nm² at 2.06 Å, W–O 5.6 per nm² at 2.18 Å, W–Cu 5.6 per nm² at 2.95 Å", "magnetism": ["bulk CuCrO₂ is antiferromagnetic, with 2.8 µB on Cr, which came lowest from 4 collinear starts in VASP's r²SCAN before it was relaxed, though another nearly ties with it; longer and non-collinear orders weren't tried, and the real crystal's may differ", "in our DFT code's spheres, which differ from VASP's, its magnetic atoms nearest the interface have 2.4 µB on Cr, against 2.4 µB on Cr at the bare face; inside the slab they have 2.4 µB on Cr", "CuCrO₂'s cells are counted as magnetic ones, and its slab's moments needn't cancel", "CuCrO₂'s edges leave out spin–orbit coupling", "with spins started as in the bulk, the joined cell has −0.9 µB, and its parts 0.0"], "moments_of_the_structures_atoms_bohr_magnetons": [-0.0, 0.02, -2.32, -0.01, 0.01, 2.39, -0.01, 0.0, -0.0, 0.02, -2.4, -0.0, 0.0, 2.4, -0.02, 0.0, -0.0, 0.02, -2.4, -0.0, 0.0, 2.39, -0.01, 0.0, -0.0, 0.03, -2.38, 0.0, 0.03, 2.38, 0.22, 0.05, -0.34, 0.0, -0.03, -0.01, 0.0, -0.0, 0.01, 0.01, 0.01, 0.3, -0.35, 0.0, -0.03, -0.01, 0.0, -0.0, 0.0, 0.0, 0.01, -0.01], "structure": {"cell_A": [[2.969, 0.0, 0.0], [0.0, 5.962, 0.0], [0.0, 0.0, 43.2]], "symbols": "O Cu Cr O O Cr Cu O O Cu Cr O O Cr Cu O O Cu Cr O O Cr Cu O O Cu Cr O O Cr Cu O W C W C W C W C W C W C W C W C W C W C", "substrate_atoms": 32, "positions_from_the_learned_potential_A": [[0.0, 3.9, 6.55], [0.0, 5.67, 7.12], [1.49, 2.9, 7.14], [2.97, 1.53, 7.52], [1.49, 3.15, 9.06], [2.97, 1.93, 9.5], [1.49, 4.93, 9.55], [1.48, 0.74, 10.03], [0.0, 2.41, 11.44], [0.0, 4.18, 11.96], [1.48, 1.2, 11.96], [0.0, 5.95, 12.47], [1.48, 1.72, 13.87], [0.0, 0.5, 14.39], [1.48, 3.48, 14.39], [1.48, 5.25, 14.9], [0.0, 1.02, 16.31], [0.0, 2.79, 16.82], [1.48, 5.77, 16.82], [0.0, 4.55, 17.34], [1.48, 0.32, 18.74], [0.0, 5.07, 19.25], [1.48, 2.09, 19.25], [1.48, 3.86, 19.77], [0.0, 5.55, 21.16], [0.0, 1.36, 21.7], [1.48, 4.32, 21.7], [2.97, 3.12, 22.25], [1.48, 4.84, 23.56], [2.97, 3.64, 24.22], [1.49, 0.6, 24.2], [1.48, 2.38, 24.65], [1.48, 2.48, 36.65], [2.96, 0.99, 36.0], [1.48, 0.99, 34.3], [2.96, 2.48, 33.47], [1.48, 2.48, 31.82], [2.96, 0.99, 31.01], [1.48, 0.99, 29.36], [2.97, 2.5, 28.53], [1.49, 2.47, 26.83], [2.97, 0.92, 26.42], [1.48, 5.46, 36.65], [2.96, 3.97, 36.0], [1.48, 3.97, 34.3], [2.96, 5.46, 33.47], [1.48, 5.46, 31.82], [2.96, 3.97, 31.01], [1.48, 3.96, 29.36], [2.97, 5.44, 28.61], [1.49, 5.47, 26.92], [0.0, 4.03, 26.2]], "relaxed_positions_A": [[0.0, 3.9, 6.55], [0.0, 5.67, 7.12], [1.49, 2.9, 7.14], [2.97, 1.53, 7.52], [1.49, 3.15, 9.06], [2.97, 1.93, 9.5], [1.49, 4.93, 9.55], [1.48, 0.74, 10.03], [0.0, 2.41, 11.44], [0.0, 4.18, 11.96], [1.48, 1.2, 11.96], [0.0, 5.95, 12.47], [1.48, 1.72, 13.87], [0.0, 0.5, 14.39], [1.48, 3.48, 14.39], [1.48, 5.25, 14.9], [0.0, 1.02, 16.31], [0.0, 2.79, 16.82], [1.48, 5.77, 16.82], [0.0, 4.55, 17.34], [1.48, 0.32, 18.74], [0.0, 5.07, 19.25], [1.48, 2.09, 19.25], [1.48, 3.86, 19.76], [-0.0, 5.58, 21.17], [-0.0, 1.38, 21.66], [1.48, 4.35, 21.68], [2.97, 3.14, 22.16], [1.48, 4.86, 23.59], [2.97, 3.66, 24.15], [1.48, 0.65, 24.17], [1.48, 2.45, 24.59], [1.48, 2.43, 36.61], [2.96, 0.94, 35.96], [1.48, 0.94, 34.26], [2.96, 2.43, 33.43], [1.48, 2.43, 31.78], [2.97, 0.94, 30.97], [1.48, 0.95, 29.31], [2.97, 2.43, 28.46], [1.48, 2.45, 26.77], [2.97, 0.88, 26.22], [1.48, 5.41, 36.61], [2.96, 3.92, 35.96], [1.48, 3.92, 34.26], [2.96, 5.41, 33.43], [1.48, 5.41, 31.78], [2.97, 3.92, 30.97], [1.48, 3.92, 29.31], [2.97, 5.42, 28.52], [1.48, 5.41, 26.85], [-0.0, 3.99, 26.18]], "largest_force_eV_per_A": 0.069}, "notes_on_the_results": {"warnings": ["The slab of CuCrO₂ carries a field, by which its levels are put 0.18 eV higher at the interface than in its middle. The values are less sure for that."]}, "run_times": ["structure search with the learned potential PET-MAD and D3 (52 atoms): 94 s on 16 vCPUs (AMD EPYC).", "r²SCAN+rVV10 potentials and edges of a bulk crystal in our DFT code (8 atoms): 12 s on 16 vCPUs (AMD EPYC).", "HSE06 band edges of a bulk crystal in our DFT code (8 atoms): 13 s on 16 vCPUs (AMD EPYC).", "r²SCAN+rVV10 relaxation of a slab in our DFT code, 3 runs (20 to 52 atoms): 24 to 1,119 s each on 16 vCPUs (AMD EPYC, Intel Xeon).", "r²SCAN+rVV10 single point of a slab in our DFT code, 3 runs (20 to 52 atoms): 17 to 313 s each on 16 vCPUs (Intel Xeon)."]}